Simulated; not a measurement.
{"formula": "Cs2Si2S5", "space_group": "C2/c", "property": "Bader charges", "method": {"name": "r²SCAN+rVV10, with Bader's analysis of the density", "program": "our DFT code", "known_error": "In our tests on over 100 crystals, our DFT code's and VASP's mean charges of an element differed by 0.01 e in the median, and by about 0.3 e at most, in perchlorates, where our DFT code's match a calculation with all the electrons."}, "notes": ["A Bader charge is not an oxidation state: in a salt it's usually smaller, and in an alloy it also counts how the atoms share the space.", "Our own script averages the atoms' charges, and gives any maximum of the density on a bond between two like atoms of a non-metal or metalloid to those atoms.", "The remaining notes are on the crystal's structure and ground state.", "The gap in r²SCAN+rVV10 is typically 20 to 30% too narrow, by our tests."], "structure": {"cell": {"a": 15.44, "b": 15.606, "c": 9.391, "beta": 107.3}, "sites": [["Cs", "8f", 0.136, 0.0698, 0.1502], ["Cs", "8f", 0.1515, 0.3633, 0.3712], ["Si", "8f", 0.0622, 0.206, 0.623], ["Si", "8f", 0.1043, 0.3672, 0.8952], ["S", "4e", 0, 0.5537, 0.25], ["S", "4e", 0, 0.8768, 0.25], ["S", "8f", 0.043, 0.2836, 0.0217], ["S", "8f", 0.1126, 0.1335, 0.4853], ["S", "8f", 0.166, 0.2854, 0.7648], ["S", "8f", 0.2008, 0.4392, 0.0401]], "relaxed_in": "r²SCAN+rVV10", "starting_structure": "a guess, made by putting other elements into another crystal's structure, and relaxing or resizing it with learned potentials"}, "values": {"mean_charges_e": {"Cs": 0.84, "Si": 2.69, "S": -1.41}, "mean_basin_volumes_Å3": {"Cs": 38.6, "Si": 5.8, "S": 36.2}}, "ground_state": {"method": "r²SCAN+rVV10", "program": "our DFT code", "energy_above_hull_meV_per_atom": 0, "magnetic_order": "none"}, "run_times": {"this_property": ["Our DFT code, r²SCAN+rVV10 single point with Bader charges (36 atoms, 40 k-points): 48 s on 16 vCPUs (Intel Xeon)."]}}